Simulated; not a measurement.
{"material": "Pm-3m LaPd₃(110) on I4/mmm Bi₂O₂Se(103)", "family": "metals on semiconductors and insulators", "design": {"substrate": "Bi2O2Se", "film": "LaPd3", "fit": 1}, "method": "One abrupt interface between two stoichiometric slabs in vacuum, at 0 K, with the film strained to the substrate. Indices are on the axes of each space group's standard setting. Each crystal was relaxed beforehand in r²SCAN+rVV10 in VASP. The learned potential PET-MAD ranked its faces and endings, and with D3 chose the arrangement, and but for magnetic metals and some other magnets set the film's thinning and inner displacements and each slab's far face, which DFT holds as they are. r²SCAN+rVV10 in our DFT code (PAW, 480 eV, dipole correction) relaxed up to 6 Å on each side of the interface, and the same atoms of each slab alone, for up to three pairs of endings. The values are those of the pair with the highest work of separation less the cost of its two cuts, which is the potential's less what the bare slabs gain in DFT. Band edges are those of the unstrained bulk crystals in HSE06, plus any spin–orbit shift, lined up by the atoms' potentials in each slab's middle, and followed to the interface along any field there. The spin–orbit shifts of Bi₂O₂Se are HSE06's own, on that build. They're how far the whole zone's edges move, against the mean potential, when the coupling is turned on.", "check_against_measurements": {"summary": "The barriers were compared with published measurements on 249 pairs, whatever face was measured and with a pair's two barriers related by its measured gap, and were 0.45 eV off for electrons and 0.53 for holes (root mean square), with the largest misses on wide gaps. Their differences between two substrates under one metal beat predicting none, though for electrons only narrowly without the gaps of over 5 eV, but those between two metals on one substrate didn't: they were 0.44 eV off against 0.38, though 70% of those measured at 0.2 eV or more had the right sign. The works were compared with those of 62 pairs, mostly from liquid drops on ceramics or glass and then raised by 28% (the median by which the solid metals' calculated surface energies exceed their liquids' measured surface tensions), and were 0.76 J/m² too high on average, most of all on nitrides, SiC and diamond, and their differences were worse than predicting none (1.04 against 0.54 J/m²). The dipole is unchecked. Where two metals' barriers were calculated to differ by 0.65 eV or more, the measured difference was typically a third of that, so a ranking of metals is the calculation's, and may not hold in real contacts. The 25 electron barriers that were calculated at 0.6 eV or less, with 1.5 eV or more for holes, were 0.5 eV too low on average. About a fifth of the library was added after this comparison: most of its magnets, ordered alloys and semimetals, every crystal of over 24 atoms, and those with Pr, Nd or a noble gas. Eleven electron barriers with those metals, seven of them Cr's, were then 0.77 eV off, or 0.43 without Cr on BN, which was 2.2 eV too low. Three more were stopped unfinished.", "properties": {"electron barrier": {"bar": "missed, with an error in a change of substrate of 0.63 eV, against a bar of 0.40 and 1.31 for predicting no change", "least_change_taken_as_resolved": "0.65 eV"}, "hole barrier": {"bar": "missed, with an error in a change of substrate of 0.80 eV, against a bar of 0.40 and 1.71 for predicting no change", "least_change_taken_as_resolved": "0.8 eV"}}, "failed": {"a barrier's change between two metals on one substrate": "an error of 0.44 eV, against a bar of 0.40 and 0.38 for predicting no change", "work of separation": "an error in a change of 1.04 J/m², against a bar of 0.45 and 0.54 for predicting no change"}}, "known_limit": "Against measurements of liquid metals on crystals with a gap, this method's works of separation did worse than predicting no change. They are those of ideal, clean faces, and can be many times the measured ones, above all on diamond, SiC and nitrides. Our DFT code often warns that a k-mesh, which is shifted off Γ, lacks the crystal's symmetry. For 107 bulk crystals with that warning, the HSE06 gaps were within 0.1 eV of VASP's. Its effect on the slabs is untested.", "warnings": ["Nothing tests how far the two crystals would react in time, or whether this interface could be grown. Other faces, endings or oxygen contents can give very different values."], "caution": "Some of these results are doubtful; see the notes after them.", "substrate": {"formula": "Bi2O2Se", "space_group": "I4/mmm", "lattice_lengths_A": [3.884, 3.884, 12.224], "face": "(103)", "cells_in_the_ending": 1, "outer_planes_before_relaxing": "O, BiSe at 0.6 Å, Bi at 0.9 Å, O at 1.4 Å", "on_the_relaxed_bare_face": "each element's outermost atom lies at a depth of 0.0 Å for O, 0.6 Å for Bi and 0.8 Å for Se", "hse06_gap_eV": 0.86, "r2scan_rvv10_gap_without_spin_orbit_coupling_eV": 0.85, "spin_orbit_coupling_included": true, "bare_ionisation_energy_eV": 5.47, "bare_electron_affinity_eV": 4.61}, "film": {"formula": "LaPd3", "space_group": "Pm-3m", "lattice_lengths_A": [4.184, 4.184, 4.184], "face": "(110)", "cells_in_the_ending": 1, "outer_planes_before_relaxing": "Pd, LaPd at 1.5 Å, Pd₂ at 3.0 Å (the cut goes through a plane of Pd₂, and leaves it partly filled, with Pd)", "on_the_relaxed_bare_face": "each element's outermost atom lies at a depth of 0.0 Å for Pd and 1.2 Å for La", "note": "The lattice lengths are the unstrained crystal's, and the bare levels the strained film's.", "bare_work_function_eV": 3.64}, "fit": "4 cells of LaPd₃(110) on 3 of Bi₂O₂Se(103), with [1-1-2] along [3-3-1], in 98.4 Å² and 184 atoms; the film is strained by +0.9% and −1.5% in the plane and +0.5% along its normal", "values": {"electron_barrier_eV": null, "hole_barrier_eV": null, "work_of_separation_J_per_m2": null, "shortest_distance_across_A": null, "interface_dipole_eV": null}, "standard_errors": {"work_of_separation_J_per_m2": null, "electron_barrier_eV": null, "hole_barrier_eV": null, "interface_dipole_eV": null, "shortest_distance_across_A": null}, "definitions": {"electron_barrier_eV": "The substrate's conduction edge less the Fermi level.", "hole_barrier_eV": "The Fermi level less the substrate's valence edge.", "work_of_separation_J_per_m2": "The energy to part the interface into two relaxed slabs, with the film still strained.", "shortest_distance_across_A": "The shortest distance between an atom of the substrate and one of the film.", "interface_dipole_eV": "How far joining raises the film's levels against the substrate's, from where a common vacuum level puts them.", "standard_errors": "Rough allowances for tied endings, a field in a slab, charge in r²SCAN's bands or a semimetal's gap on the k-mesh. They aren't statistical, and leave out the method's own error."}, "search": ["Bi₂O₂Se ends, before relaxing and in one cell of its face, in O, BiSe at 0.6 Å, Bi at 0.9 Å, O at 1.4 Å", "LaPd₃ ends, before relaxing and in one cell of its face, in Pd, LaPd at 1.5 Å, Pd₂ at 3.0 Å (the cut goes through a plane of Pd₂, and leaves it partly filled, with Pd)"], "other_endings": null, "bonding": null, "structure": {"cell_A": [[-5.827, -8.444, 0.0], [5.827, -8.444, 0.0], [0.0, 0.0, 48.0]], "symbols": "O Bi Se Bi O O Bi Se Bi O O Bi Se Bi O O Bi Se Bi O O Bi Se Bi O O Bi Se Bi O O Bi Se Bi O O Bi Se Bi O O Bi Se Bi O O Bi Se Bi O O Bi Se Bi O O Bi Se Bi O O Bi Se Bi O O Bi Se Bi O O Bi Se Bi O O Bi Se Bi O O Bi Se Bi O O Bi Se Bi O O Bi Se Bi O O Bi Se Bi O O Bi Se Bi O O Bi Se Bi O O Bi Se Bi O O Bi Se Bi O Pd La Pd Pd Pd La Pd Pd Pd La Pd Pd Pd La Pd Pd Pd La Pd Pd Pd La Pd Pd Pd La Pd Pd Pd La Pd Pd Pd La Pd Pd Pd La Pd Pd Pd La Pd Pd Pd La Pd Pd Pd La Pd Pd Pd La Pd Pd Pd La Pd Pd Pd La Pd Pd", "substrate_atoms": 120, "positions_from_the_learned_potential_A": [[-0.03, -1.76, 7.23], [-0.02, -4.0, 7.76], [-1.95, -6.45, 8.03], [3.8, -9.37, 8.07], [-1.96, -3.07, 8.57], [-0.01, -4.31, 9.96], [-0.0, -6.6, 10.36], [0.03, -0.81, 10.59], [-1.95, -3.46, 10.91], [-1.95, -5.65, 11.38], [-0.0, -7.04, 12.74], [3.88, -9.29, 13.28], [-0.0, -3.49, 13.44], [-1.94, -6.13, 13.61], [-1.94, -8.38, 14.15], [3.88, -9.72, 15.55], [-1.94, -3.53, 16.09], [-0.0, -6.17, 16.26], [-0.0, -0.36, 16.42], [-0.0, -2.62, 16.96], [-1.94, -3.96, 18.36], [-1.94, -6.21, 18.9], [3.88, -8.85, 19.07], [-0.0, -3.04, 19.23], [-0.0, -5.3, 19.77], [-1.94, -6.64, 21.18], [-0.0, -0.44, 21.71], [-1.94, -3.08, 21.88], [-0.0, -5.72, 22.05], [-0.0, -7.98, 22.58], [0.01, -0.84, 24.0], [0.01, -3.17, 24.53], [-1.94, -5.82, 24.75], [-0.02, -8.39, 24.82], [3.91, -10.6, 25.35], [-0.17, -3.71, 26.77], [0.15, -5.9, 27.4], [-1.96, -8.39, 28.03], [3.93, -11.13, 27.64], [-2.46, -4.71, 28.52], [-1.97, -10.2, 7.23], [-1.97, -12.44, 7.76], [1.93, -6.45, 8.03], [-3.96, -9.37, 8.07], [1.92, -3.07, 8.57], [-1.95, -12.75, 9.96], [3.88, -6.6, 10.36], [-1.92, -9.25, 10.59], [1.93, -3.46, 10.91], [1.93, -5.65, 11.38], [3.88, -7.04, 12.74], [-3.88, -9.29, 13.28], [-1.94, -11.93, 13.44], [1.94, -6.13, 13.61], [1.94, -8.38, 14.15], [-3.88, -9.72, 15.55], [1.94, -3.53, 16.09], [3.88, -6.17, 16.26], [-1.94, -8.81, 16.42], [-1.94, -11.06, 16.96], [1.94, -3.96, 18.36], [1.94, -6.21, 18.9], [-3.88, -8.85, 19.07], [-1.94, -11.49, 19.23], [-1.94, -13.74, 19.77], [1.94, -6.64, 21.18], [-1.94, -8.89, 21.71], [1.94, -3.08, 21.88], [3.88, -5.72, 22.05], [3.88, -7.98, 22.58], [-1.95, -9.29, 23.99], [-1.94, -11.62, 24.53], [1.94, -5.74, 24.71], [3.9, -8.39, 24.82], [-3.88, -10.67, 25.29], [-1.76, -12.15, 26.77], [3.74, -5.9, 27.4], [1.95, -8.37, 27.54], [-3.89, -10.96, 27.8], [1.95, -4.94, 28.35], [1.91, -10.2, 7.23], [1.92, -12.44, 7.76], [-0.01, -14.9, 8.03], [-0.08, -9.37, 8.07], [-0.02, -11.51, 8.57], [1.93, -12.75, 9.96], [-3.89, -6.6, 10.36], [1.97, -9.25, 10.59], [-0.01, -11.91, 10.91], [-0.01, -14.09, 11.38], [-3.88, -7.04, 12.74], [-0.0, -9.29, 13.28], [1.94, -11.93, 13.44], [-0.0, -14.57, 13.61], [-0.0, -16.82, 14.15], [-0.0, -9.72, 15.55], [-0.0, -11.97, 16.09], [-3.88, -6.17, 16.26], [1.94, -8.81, 16.42], [1.94, -11.06, 16.96], [-0.0, -12.4, 18.36], [-0.0, -14.65, 18.9], [-0.0, -8.85, 19.07], [1.94, -11.49, 19.23], [1.94, -13.74, 19.77], [-0.0, -15.08, 21.18], [1.94, -8.89, 21.71], [-0.0, -11.53, 21.88], [-3.88, -5.72, 22.05], [-3.88, -7.98, 22.58], [1.94, -9.26, 24.01], [1.95, -11.51, 24.42], [-0.0, -14.26, 24.75], [-3.88, -8.45, 24.79], [-0.02, -10.6, 25.35], [1.94, -12.0, 26.59], [-3.88, -5.69, 27.1], [0.02, -16.83, 28.05], [-0.03, -11.12, 27.64], [0.54, -13.14, 28.53], [1.04, -2.09, 40.77], [-0.93, -4.19, 39.87], [2.05, -4.2, 39.49], [3.47, -10.53, 38.24], [0.45, -2.08, 38.14], [1.96, -4.2, 36.68], [-0.97, -4.19, 36.78], [0.5, -2.08, 35.24], [3.42, -10.53, 35.24], [-0.96, -4.19, 33.8], [1.96, -4.22, 33.72], [3.36, -10.55, 32.22], [0.56, -2.05, 32.34], [1.96, -4.32, 30.69], [-0.9, -4.11, 31.02], [-0.07, -1.98, 29.65], [1.04, -14.75, 40.77], [4.9, -8.42, 39.87], [-3.77, -8.42, 39.49], [3.47, -6.3, 38.24], [0.45, -14.75, 38.14], [-3.86, -8.42, 36.68], [4.86, -8.42, 36.78], [0.5, -14.75, 35.24], [3.42, -6.31, 35.24], [4.87, -8.43, 33.85], [-3.87, -8.39, 33.69], [3.39, -6.32, 32.26], [0.54, -14.73, 32.26], [-3.87, -8.32, 30.56], [4.76, -8.44, 31.09], [-0.65, -14.76, 29.64], [1.04, -10.53, 40.77], [-0.93, -12.64, 39.87], [2.05, -12.64, 39.49], [-2.36, -10.53, 38.24], [0.45, -10.53, 38.14], [1.96, -12.64, 36.68], [-0.97, -12.64, 36.78], [0.5, -10.53, 35.24], [-2.41, -10.53, 35.24], [-0.94, -12.63, 33.81], [1.97, -12.64, 33.67], [-2.46, -10.49, 32.34], [0.58, -10.55, 32.23], [1.96, -12.75, 30.5], [-1.01, -12.55, 31.02], [-1.88, -10.42, 29.65], [1.04, -6.31, 40.77], [-0.93, -8.42, 39.87], [2.05, -8.42, 39.49], [-2.36, -6.3, 38.24], [0.45, -6.31, 38.14], [1.96, -8.42, 36.68], [-0.97, -8.42, 36.78], [0.5, -6.31, 35.24], [-2.41, -6.31, 35.24], [-0.94, -8.43, 33.84], [1.96, -8.43, 33.67], [-2.44, -6.3, 32.27], [0.53, -6.32, 32.25], [1.97, -8.41, 30.58], [-0.82, -8.45, 31.08], [-1.29, -6.33, 29.63]], "relaxed_positions_A": [[-0.03, -1.76, 7.23], [-0.02, -4.0, 7.76], [-1.95, -6.45, 8.03], [3.8, -9.37, 8.07], [-1.96, -3.07, 8.57], [-0.01, -4.31, 9.96], [-0.0, -6.6, 10.36], [0.03, -0.81, 10.59], [-1.95, -3.46, 10.91], [-1.95, -5.65, 11.38], [0.0, -7.04, 12.74], [3.88, -9.29, 13.28], [0.0, -3.49, 13.44], [-1.94, -6.13, 13.61], [-1.94, -8.38, 14.15], [3.88, -9.72, 15.55], [-1.94, -3.53, 16.09], [0.0, -6.17, 16.26], [0.0, -0.36, 16.42], [0.0, -2.62, 16.96], [-1.94, -3.96, 18.36], [-1.94, -6.21, 18.9], [3.88, -8.85, 19.07], [0.0, -3.04, 19.23], [0.0, -5.3, 19.77], [-1.94, -6.64, 21.18], [0.0, -0.44, 21.71], [-1.94, -3.08, 21.88], [0.0, -5.72, 22.05], [0.0, -7.98, 22.58], [-0.0, -0.85, 23.98], [0.01, -3.2, 24.57], [-1.97, -5.81, 24.73], [-0.01, -8.39, 24.83], [3.92, -10.6, 25.37], [-0.16, -3.72, 26.8], [0.14, -5.89, 27.44], [-1.99, -8.41, 28.02], [3.93, -11.12, 27.66], [-2.47, -4.68, 28.54], [-1.97, -10.2, 7.23], [-1.97, -12.44, 7.76], [1.93, -6.45, 8.03], [-3.96, -9.37, 8.07], [1.92, -3.07, 8.57], [-1.95, -12.75, 9.96], [3.88, -6.6, 10.36], [-1.92, -9.25, 10.59], [1.93, -3.46, 10.91], [1.93, -5.65, 11.38], [3.88, -7.04, 12.74], [-3.88, -9.29, 13.28], [-1.94, -11.93, 13.44], [1.94, -6.13, 13.61], [1.94, -8.38, 14.15], [-3.88, -9.72, 15.55], [1.94, -3.53, 16.09], [3.88, -6.17, 16.26], [-1.94, -8.81, 16.42], [-1.94, -11.06, 16.96], [1.94, -3.96, 18.36], [1.94, -6.21, 18.9], [-3.88, -8.85, 19.07], [-1.94, -11.49, 19.23], [-1.94, -13.74, 19.77], [1.94, -6.64, 21.18], [-1.94, -8.89, 21.71], [1.94, -3.08, 21.88], [3.88, -5.72, 22.05], [3.88, -7.98, 22.58], [-1.94, -9.3, 23.98], [-1.95, -11.64, 24.57], [1.94, -5.76, 24.7], [3.9, -8.39, 24.83], [-3.88, -10.71, 25.2], [-1.77, -12.17, 26.8], [3.75, -5.89, 27.44], [1.94, -8.48, 27.57], [-3.88, -10.69, 27.83], [1.94, -5.11, 28.4], [1.91, -10.2, 7.23], [1.92, -12.44, 7.76], [-0.01, -14.9, 8.03], [-0.08, -9.37, 8.07], [-0.02, -11.51, 8.57], [1.93, -12.75, 9.96], [-3.89, -6.6, 10.36], [1.97, -9.25, 10.59], [-0.01, -11.91, 10.91], [-0.01, -14.09, 11.38], [-3.88, -7.04, 12.74], [0.0, -9.29, 13.28], [1.94, -11.93, 13.44], [0.0, -14.57, 13.61], [0.0, -16.82, 14.15], [0.0, -9.72, 15.55], [0.0, -11.97, 16.09], [-3.88, -6.17, 16.26], [1.94, -8.81, 16.42], [1.94, -11.06, 16.96], [0.0, -12.4, 18.36], [0.0, -14.65, 18.9], [0.0, -8.85, 19.07], [1.94, -11.49, 19.23], [1.94, -13.74, 19.77], [0.0, -15.08, 21.18], [1.94, -8.89, 21.71], [0.0, -11.53, 21.88], [-3.88, -5.72, 22.05], [-3.88, -7.98, 22.58], [1.94, -9.26, 24.0], [1.94, -11.51, 24.45], [0.04, -14.26, 24.73], [-3.88, -8.48, 24.78], [-0.03, -10.61, 25.36], [1.94, -12.0, 26.6], [-3.88, -5.68, 27.12], [0.05, -16.84, 28.03], [-0.03, -11.12, 27.66], [0.55, -13.12, 28.55], [1.04, -2.05, 40.81], [-0.93, -4.16, 39.91], [2.06, -4.16, 39.54], [3.47, -10.49, 38.29], [0.45, -2.05, 38.18], [1.97, -4.16, 36.72], [-0.97, -4.16, 36.82], [0.51, -2.05, 35.28], [3.42, -10.49, 35.28], [-0.96, -4.15, 33.84], [1.96, -4.18, 33.75], [3.36, -10.53, 32.26], [0.56, -2.03, 32.36], [1.96, -4.3, 30.63], [-0.91, -4.08, 31.02], [-0.11, -1.94, 29.68], [1.04, -14.72, 40.81], [4.9, -8.38, 39.91], [-3.77, -8.38, 39.54], [3.47, -6.27, 38.29], [0.45, -14.71, 38.18], [-3.86, -8.38, 36.72], [4.86, -8.38, 36.82], [0.51, -14.71, 35.28], [3.42, -6.27, 35.28], [4.87, -8.38, 33.87], [-3.87, -8.36, 33.73], [3.4, -6.27, 32.29], [0.54, -14.7, 32.32], [-3.87, -8.32, 30.64], [4.75, -8.41, 31.12], [-0.65, -14.73, 29.7], [1.04, -10.49, 40.81], [-0.93, -12.6, 39.91], [2.06, -12.6, 39.54], [-2.36, -10.49, 38.29], [0.45, -10.49, 38.18], [1.97, -12.6, 36.72], [-0.97, -12.6, 36.82], [0.51, -10.49, 35.28], [-2.41, -10.49, 35.28], [-0.95, -12.59, 33.84], [1.96, -12.6, 33.73], [-2.47, -10.48, 32.36], [0.56, -10.52, 32.25], [1.96, -12.73, 30.54], [-1.0, -12.51, 31.02], [-1.81, -10.38, 29.69], [1.04, -6.27, 40.81], [-0.93, -8.38, 39.91], [2.06, -8.38, 39.54], [-2.36, -6.27, 38.29], [0.45, -6.27, 38.18], [1.97, -8.38, 36.72], [-0.97, -8.38, 36.82], [0.51, -6.27, 35.28], [-2.41, -6.27, 35.28], [-0.94, -8.39, 33.87], [1.96, -8.4, 33.72], [-2.45, -6.26, 32.32], [0.52, -6.27, 32.29], [1.96, -8.38, 30.62], [-0.83, -8.4, 31.1], [-1.31, -6.29, 29.69]], "largest_force_eV_per_A": 0.045}, "notes_on_the_results": {"warnings": ["The Fermi level has reached r²SCAN's own conduction band, whose carriers hold it back, so the barriers are less sure. The edges are read just behind the relaxed atoms.", "The joined cell has rearranged, moving an atom of Pd in LaPd₃ by 2.3 Å, and another search could end elsewhere.", "Alone, the slab of LaPd₃ has rearranged, moving an atom of Pd by 2.8 Å, much as in the joined cell. Its bare levels are that slab's, and the work is measured against it.", "The comparison with measurements had no search of the whole zone, and took every spin–orbit shift from r²SCAN, so it doesn't test how the edges of Bi₂O₂Se are found here.", "Another pair of endings ties with the first, in this ranking or in the potential's alone, so its values could have come first."], "why_null": "Values of electron_barrier_eV, hole_barrier_eV, work_of_separation_J_per_m2, shortest_distance_across_A, interface_dipole_eV, other_endings and bonding that aren't known to be sound are left out."}, "run_times": ["structure search with the learned potential PET-MAD and D3 (184 atoms): 427 s on 16 vCPUs (AMD EPYC).", "r²SCAN+rVV10 potentials and edges of a bulk crystal in our DFT code (5 atoms): 5 s on 16 vCPUs (AMD EPYC).", "HSE06 band edges of a bulk crystal in our DFT code (5 atoms): 6 s on 16 vCPUs (AMD EPYC).", "r²SCAN+rVV10 relaxation of a slab in our DFT code, 5 runs (64 to 184 atoms): 54 to 1,205 s each on 16 vCPUs (AMD EPYC, Intel Xeon).", "r²SCAN+rVV10 single point of a slab in our DFT code, 2 runs (184 atoms): 372 to 599 s each on 60 vCPUs (AMD EPYC, Intel Xeon).", "r²SCAN+rVV10 single point of a slab in our DFT code, 3 runs (64 to 120 atoms): 88 to 228 s each on 16 vCPUs (AMD EPYC, Intel Xeon).", "HSE06 band edges of Bi₂O₂Se, at listed points and over the zone, in our DFT code (5 atoms): 14 s on 16 vCPUs (AMD EPYC).", "HSE06 band edges of Bi₂O₂Se over the zone, without and with spin–orbit coupling, each started from r²SCAN, in our DFT code (5 atoms): 34 s on 16 vCPUs (Intel Xeon)."]}